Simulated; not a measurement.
{"formula": "Rb2WF8", "space_group": "Imm2", "property": "orbital make-up of the electronic states", "method": {"name": "r²SCAN, with Löwdin's projections of the states", "program": "our DFT code", "known_error": "In our tests on 61 crystals, our DFT code and VASP agreed within 0.05 eV on a centre and 1 point on a share nine times in ten, but another choice of orbitals often changes a share by 10 to 60% of itself, and typically moves a centre by 0.1 eV, or by 0.3 for an early metal's d and 0.7 for a metal's p."}, "notes": ["Our DFT code projects the states on free atoms' orbitals, made orthogonal by Löwdin's method, and our own script averages over energy, so counts and shares are approximate.", "A shell's centre is the mean energy of the middle 80% of its filled states, over all its element's atoms, and its marks are the means around their 10% and 90% points. Its count includes its share of the bonds, so a formally empty shell has one too.", "What a shell has below the lowest energy that is counted, as in the 2s bands of N, O and F, is left out, so its count can be short.", "Energies are from the valence-band top, and states are counted down to −12 eV, or −17 for Rb 4p. A shell may have gaps between its marks, so its centre is a mean and needn't be a level. Weight in a distant band can pull a mark far out, and the centre too.", "The shares of the highest filled and the lowest empty state are means over any states that are degenerate with them. Those within 0.3 eV can differ, since a flatter band nearby can outweigh that state.", "The rest of the states lies in shells that aren't named, such as most elements' outer s, or in no orbital, as between the atoms. Most metals' empty p shells aren't projected on, so their neighbours' counts and shares take in part of that weight.", "These states are calculated without spin–orbit coupling, which would split Rb 4p and W 5d.", "The remaining notes are on the crystal's structure and ground state.", "The gap of a halide in r²SCAN is typically 25 to 35% too narrow, by our tests."], "caution": "The crystal's structure or ground state is in some doubt; see the notes after the results.", "structure": {"cell": {"a": 6.123, "b": 11.796, "c": 4.984}, "sites": [["Rb", "4d", 0, 0.3067, 0], ["W", "2a", 0, 0, 0.314], ["F", "4c", 0.2394, 0, 0.5575], ["F", "4d", 0, 0.1519, 0.5006], ["F", "8e", 0.1947, 0.0965, 1.1105]], "relaxed_in": "r²SCAN", "starting_structure": "a guess, made by putting other elements into another crystal's structure, and relaxing or resizing it with learned potentials"}, "values": {"filled_shells": {"Rb 4p": {"electrons_per_atom": 6.0, "centre_eV": -6.91, "lower_mark_eV": -7.0, "upper_mark_eV": -6.4}, "W 5d": {"electrons_per_atom": 2.6, "centre_eV": -4.47, "lower_mark_eV": -4.9, "upper_mark_eV": -4.0}, "F 2p": {"electrons_per_atom": 5.5, "centre_eV": -2.05, "lower_mark_eV": -4.5, "upper_mark_eV": -0.4}}, "shares_within_0.3_eV_of_the_valence_band_top_percent": {"F 2p": 100}, "shares_within_0.3_eV_of_the_conduction_band_bottom_percent": {"W 5d": 68, "F 2p": 28, "the rest": 5}, "shares_of_the_highest_filled_state_percent": {"F 2p": 100}, "shares_of_the_lowest_empty_state_percent": {"W 5d": 67, "F 2p": 28, "the rest": 6}}, "ground_state": {"method": "r²SCAN", "program": "our DFT code", "energy_above_hull_meV_per_atom": 0, "magnetic_order": "none"}, "notes_on_the_results": {"notes": ["The highest energy at which Rb 4p holds most of the states is −6.73 eV, and the next band begins 1.80 eV above that.", "The remaining notes are on the crystal's structure and ground state.", "The crystal's relaxation moved far from the starting structure."]}, "run_times": {"this_property": ["Our DFT code, r²SCAN single point with density of states (11 atoms, 6×6×6 k-mesh, 12×12×12 k-mesh for the density of states): 41 s on 16 vCPUs (Intel Xeon)."]}}